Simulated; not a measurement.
{"material": "amorphous Si₈₄Ta₁₆ oxynitride with 26% N", "family": "silicate, aluminate and oxynitride glasses", "design": {"Al": 0, "Mg": 0, "Sr": 0, "La": 0, "Y": 0, "Sc": 0, "Ta": 16, "Ti": 0, "nitrogen": 26}, "nominal_atomic_percent": {"Si": 29.57, "Ta": 5.63, "O": 47.95, "N": 16.85}, "method": "One small cell of this glass, which a learned potential quenched from the melt. r²SCAN in the DFT code relaxed the atoms without spin, in a cell whose volume the potential had set, and HSE06 was run on the result. A gap lies between a cell's highest filled and lowest empty levels at Γ, so tail and defect states count. The formation energy is from the elements' crystals and O₂ and N₂ molecules, with no correction. The quench is many orders of magnitude faster than any real melt's, and the glass has no hydrogen or pores, so a deposited film may be denser or lighter. This composition may crystallise, unmix or lose nitrogen when it is really melted.", "check_against_measurements": "None of these values has been checked against measurements.", "atoms_in_the_cell": {"N": 14, "O": 39, "Si": 25, "Ta": 4}, "shows_crystalline_order": false, "formation_energy_ev_per_atom": -2.284, "r2scan_gap_ev": 2.404, "hse06_gap_ev": 3.347, "relaxation": {"converged": true, "steps": 11, "energy_change_ev": -0.247, "largest_force_left_ev_per_angstrom": 0.042}, "structure_from_the_learned_potential": {"cubic_cell_side_angstrom": 10.454, "positions_angstrom": {"N": [[8.879, 0.928, 7.932], [5.978, 1.71, 0.749], [3.928, 1.037, 2.905], [1.578, 5.267, 6.422], [3.62, 10.052, 5.415], [9.649, 6.794, 0.292], [6.264, 5.705, 4.433], [6.323, 0.286, 6.269], [3.908, 5.442, 4.827], [9.172, 5.07, 4.706], [8.614, 8.469, 8.565], [4.016, 9.663, 7.878], [1.515, 3.86, 4.042], [1.688, 2.07, 1.303]], "O": [[2.911, 2.245, 6.522], [1.256, 6.832, 8.857], [5.338, 2.487, 5.702], [3.943, 3.281, 0.14], [4.556, 5.695, 10.162], [2.243, 9.199, 3.15], [0.209, 10.227, 9.738], [10.428, 3.426, 8.27], [1.737, 7.501, 1.126], [9.903, 2.667, 3.512], [5.866, 5.205, 7.13], [2.365, 7.843, 6.652], [4.433, 8.132, 10.415], [4.862, 1.798, 8.572], [5.944, 9.962, 9.592], [4.276, 4.072, 2.635], [1.853, 6.585, 3.762], [6.499, 1.577, 3.518], [6.348, 3.774, 9.357], [10.333, 7.894, 2.745], [8.263, 0.002, 0.047], [7.963, 5.813, 8.659], [4.898, 7.539, 6.258], [8.011, 3.514, 7.349], [8.193, 1.645, 5.493], [8.075, 6.778, 2.894], [3.329, 10.406, 10.364], [0.154, 2.377, 6.131], [6.194, 10.01, 1.849], [3.013, 4.405, 8.487], [7.907, 7.138, 5.831], [1.737, 1.235, 4.078], [8.856, 9.497, 6.092], [5.024, 6.505, 2.115], [1.912, 1.955, 8.851], [10.154, 5.178, 2.194], [10.313, 7.359, 6.738], [6.884, 7.119, 0.144], [1.876, 5.157, 0.239]], "Si": [[2.21, 5.352, 4.818], [5.553, 1.012, 2.33], [3.309, 4.701, 10.042], [0.657, 2.367, 4.566], [9.343, 2.563, 7.405], [8.867, 8.034, 6.814], [10.069, 4.333, 3.582], [4.922, 5.417, 3.374], [7.932, 6.14, 4.469], [6.699, 0.157, 0.387], [5.315, 2.634, 9.911], [2.942, 0.007, 3.934], [3.742, 8.695, 6.503], [6.569, 1.628, 5.125], [9.125, 10.109, 9.145], [8.013, 0.338, 6.541], [5.294, 6.882, 0.529], [8.271, 7.075, 9.661], [1.502, 7.802, 2.729], [0.975, 6.56, 10.44], [9.454, 6.686, 2.044], [7.031, 4.586, 8.104], [4.39, 9.472, 9.509], [5.249, 5.984, 5.82], [1.275, 6.78, 7.206]], "Ta": [[2.839, 2.726, 2.62], [4.477, 1.016, 6.845], [1.778, 3.423, 7.469], [1.705, 0.881, 10.279]]}}, "structure_relaxed_by_dft": {"cubic_cell_side_angstrom": 10.454, "positions_angstrom": {"N": [[8.834, 0.887, 7.933], [5.99, 1.715, 0.76], [3.986, 1.015, 2.945], [1.545, 5.276, 6.405], [3.607, 10.036, 5.44], [9.635, 6.798, 0.306], [6.265, 5.651, 4.44], [6.305, 0.332, 6.258], [3.894, 5.492, 4.816], [9.121, 4.936, 4.691], [8.624, 8.458, 8.557], [4.066, 9.661, 7.891], [1.512, 3.86, 4.033], [1.76, 2.142, 1.321]], "O": [[2.877, 2.277, 6.521], [1.202, 6.821, 8.854], [5.28, 2.504, 5.685], [3.972, 3.321, 0.089], [4.525, 5.749, 10.091], [2.251, 9.185, 3.143], [0.212, 10.291, 9.747], [10.361, 3.349, 8.146], [1.722, 7.494, 1.116], [9.929, 2.618, 3.476], [5.85, 5.217, 7.135], [2.405, 7.827, 6.707], [4.424, 8.172, 0.028], [4.905, 1.794, 8.58], [5.961, 9.962, 9.645], [4.249, 4.034, 2.67], [1.822, 6.577, 3.746], [6.573, 1.642, 3.558], [6.369, 3.793, 9.356], [10.322, 7.893, 2.761], [8.282, 10.436, 0.071], [7.981, 5.819, 8.644], [4.934, 7.553, 6.245], [7.969, 3.531, 7.32], [8.215, 1.709, 5.632], [8.087, 6.738, 2.924], [3.307, 10.415, 10.357], [0.185, 2.301, 6.081], [6.281, 10.058, 1.919], [2.944, 4.421, 8.46], [7.915, 7.077, 5.848], [1.791, 1.243, 4.054], [8.781, 9.46, 6.04], [5.045, 6.46, 2.095], [1.917, 1.999, 8.876], [10.173, 5.188, 2.201], [10.338, 7.414, 6.68], [6.869, 7.128, 0.123], [1.879, 5.164, 0.232]], "Si": [[2.201, 5.364, 4.808], [5.621, 1.057, 2.373], [3.297, 4.716, 10.003], [0.676, 2.355, 4.535], [9.249, 2.506, 7.248], [8.859, 8.013, 6.796], [10.06, 4.289, 3.547], [4.917, 5.41, 3.382], [7.94, 6.077, 4.482], [6.725, 0.161, 0.433], [5.344, 2.657, 9.92], [2.985, 10.421, 3.939], [3.768, 8.685, 6.522], [6.569, 1.687, 5.174], [9.128, 10.111, 9.156], [7.97, 0.288, 6.565], [5.279, 6.885, 0.52], [8.267, 7.071, 9.66], [1.482, 7.799, 2.72], [0.954, 6.548, 10.444], [9.448, 6.685, 2.062], [7.027, 4.604, 8.092], [4.412, 9.492, 9.538], [5.251, 5.995, 5.813], [1.269, 6.798, 7.204]], "Ta": [[2.862, 2.681, 2.7], [4.465, 1.027, 6.869], [1.712, 3.446, 7.422], [1.71, 0.928, 10.282]]}}, "run_times": ["a learned potential's quench at 7 K/ps in LAMMPS, 4 melts to a run, 4 runs (398 to 403 atoms): 3,534 to 4,655 s each on 4 vCPUs (AMD EPYC).", "a learned potential's quench of 6 small cells in LAMMPS (82 atoms): 228 s on 4 vCPUs (AMD EPYC).", "r²SCAN relaxation, 6 runs (77 to 82 atoms): 26 to 93 s each on 16 vCPUs (AMD EPYC, Intel Xeon).", "r²SCAN single point, 6 runs (77 to 82 atoms): 5 to 28 s each on 16 vCPUs (AMD EPYC, Intel Xeon).", "HSE06 single point, 6 runs (77 to 82 atoms): 12 to 44 s each on 16 vCPUs (AMD EPYC, Intel Xeon)."]}